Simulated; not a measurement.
{"property": "how strain changes a point defect's energies", "host": "zinc-blende AlAs", "formula": "AlAs", "defect": "Ni on a site of Al", "symbol": "Ni_Al", "method": "Plane-wave PAW DFT, in a supercell of 256 sites with one k-point away from Γ, Gaussian smearing of 0.01 eV and no symmetry, at 0 K and without vibrations, dispersion or spin–orbit coupling. Each charge starts from its own lowest site, structure and spin, which a search of many sites, rebonded shapes and random moves had found in r²SCAN and HSE06, without strain. HSE06 relaxed the atoms to 0.005 eV/Å without strain, and to 0.01 at each strain of the series. DD-r²SCAN and r²SCAN each moved the atoms again, without strain. Each method has its own lattice and elastic constants, and its cutoff's middle is 390 eV in HSE06, 570 eV in DD-r²SCAN and 570 eV in r²SCAN. DD-r²SCAN is a dielectric-dependent global hybrid on r²SCAN, whose 12.1% of exact exchange is the inverse of r²SCAN's optical permittivity. G₀W₀ gives only the slope of the host's gap, on r²SCAN's orbitals and lattice and among 6×6×6 k-points. Each relaxed cell was searched for lower electronic states, with an open shell's net spin held. A strained one starts from the unstrained structure and magnetic order, so another form may come lower under strain. Dipoles come from the stress less the perfect supercell's, averaged over the defect's own symmetry. Charged formation energies have Kumagai and Oba's correction, with r²SCAN's static permittivity and its slope in the strain. Their dipoles take the band edge's own slope, in place of the program's estimated offset.", "known_error": "Against measurements, and as a share of their mean size, HSE06 missed the volumes of 12 dopants in Si, Ge, GaAs and diamond by 20% on average, the pressure shifts of 16 levels in Si, Ge, GaAs and InP by 19%, and the traceless dipoles of 6 defects in Si and diamond by 26%, with every clear sign right. Most of those levels' shifts are largely the band's own. No other host was checked, and so no oxide or nitride.", "definitions": "Strain and stress are positive in tension. The conventional cell's a lies along x and its b in the plane of x and y, and tensors are listed as xx, yy, zz, yz, xz and xy. The elastic dipole is minus the formation energy's slope in the strain, with the atoms' chemical potentials fixed. The relaxation volume is that energy's slope in the pressure, where 1 Å³ is 6.24 meV/GPa. It's the crystal's change of volume at a fixed number of sites. An atom's listed neighbours are only its nearest, and may leave out bonds that are over about a tenth longer. A charged defect's values depend on where its electrons go, and have the Fermi level tied to the valence band's top unless they name the conduction band. Where a strain splits either edge, dipoles and slopes take its mean, while the series takes the highest valence state and the lowest conduction one. Under biaxial strain the crystal is a film on the named plane with a free face, and under uniaxial stress a bar along the named direction with free sides, both by linear elasticity. Slopes are for the printed orientation under each equivalent plane or direction. The series takes at each sign the one that lowers the energy most, as if the defect could turn. Each charge is oriented and turned by itself, so the difference of two charges' printed slopes needn't be a level's.", "notes": [], "host_crystal": {"space_group": "F-43m", "a_b_c_Å": {"HSE06": [5.683, 5.683, 5.683], "DD-r²SCAN": [5.667, 5.667, 5.667], "r²SCAN": [5.679, 5.679, 5.679]}, "volume_per_atom_Å3": {"HSE06": 22.94, "DD-r²SCAN": 22.76, "r²SCAN": 22.89}, "bulk_modulus_GPa": {"HSE06": 76, "DD-r²SCAN": 78, "r²SCAN": 76}, "elastic_constants_in_HSE06_GPa": {"C11": 116, "C12": 55, "C44": 57}, "band_gap_eV": {"HSE06": 2.09, "DD-r²SCAN": 2.34, "r²SCAN": 1.81}, "gap_under_pressure_meV_per_GPa": {"HSE06": -21.4, "DD-r²SCAN": -18.4, "r²SCAN": -19.6, "G₀W₀": -13.2}, "dipole_to_add_per_unit_charge_for_the_conduction_band_in_HSE06_eV": [-1.6, -1.6, -1.6, 0.0, 0.0, 0.0]}, "states": [{"charge": 0, "net_spin_μB": 3, "structure_in_HSE06": {"point_group_within_0.04_Å": "-43m", "in_words": "One Ni has 4 As at 2.39 Å, and lies on a site of Al, which in the perfect crystal has 4 neighbours at a mean 2.46 Å. The largest moments, in μB, are 1.55 on Ni, 0.20 on As, 0.20 on As and 0.20 on As.", "nearest_atoms_Å": ["Ni 0.00 0.00 0.00", "As -1.38 -1.38 -1.38", "As 1.38 1.38 -1.38", "As 1.38 -1.38 1.38", "As -1.38 1.38 1.38"]}, "Bader_charges_and_volumes_in_HSE06": "Ni +0.44 e and 15.3 Å³; the perfect host's Al +2.07 e and 7.4 Å³; the perfect host's As -2.07 e and 38.5 Å³", "elastic_dipole_eV": {"HSE06": [-2.4, -2.4, -2.4, 0.0, 0.0, 0.0], "DD-r²SCAN": [-2.5, -2.5, -2.5, 0.0, 0.0, 0.0], "r²SCAN": [-2.7, -2.7, -2.7, 0.0, 0.0, 0.0]}, "relaxation_volume_Å3": {"HSE06": -5.0, "DD-r²SCAN": -5.1, "r²SCAN": -5.7}, "slopes_of_the_formation_energy": {"meV_per_%_of_biaxial_strain": {"(0 0 1), (0 1 0), (1 0 0)": {"HSE06": 25, "DD-r²SCAN": 26, "r²SCAN": 28}}, "meV_per_%_of_strain_under_uniaxial_stress": {"[1 1 0], [1 -1 0], [1 0 -1], [0 1 1], [0 1 -1], [1 0 1]": {"HSE06": 12, "DD-r²SCAN": 13, "r²SCAN": 14}}}}, {"charge": -1, "net_spin_μB": 2, "structure_in_HSE06": {"point_group_within_0.04_Å": "3m", "in_words": "One Ni has 4 As at 2.42 to 2.43 Å, and lies on a site of Al, which in the perfect crystal has 4 neighbours at a mean 2.46 Å. The largest moments, in μB, are 1.55 on Ni.", "nearest_atoms_Å": ["Ni 0.00 0.00 0.00", "As -1.45 -1.46 -1.28", "As 1.41 1.40 -1.40", "As -1.45 1.29 1.46", "As 1.29 -1.45 1.45"]}, "Bader_charges_and_volumes_in_HSE06": "Ni +0.54 e and 15.4 Å³", "elastic_dipole_eV": {"HSE06": [-0.9, -0.9, -0.9, -1.2, -1.2, 1.2], "DD-r²SCAN": [-1.0, -1.0, -1.0, -1.2, -1.2, 1.2], "r²SCAN": [-1.8, -1.8, -1.8, -1.4, -1.4, 1.4]}, "relaxation_volume_Å3": {"HSE06": -1.9, "DD-r²SCAN": -2.1, "r²SCAN": -3.8}, "relaxation_volume_with_the_Fermi_level_at_the_conduction_band_Å3": {"HSE06": 1.5, "DD-r²SCAN": 0.8, "r²SCAN": -0.7}, "slopes_of_the_formation_energy": {"meV_per_%_of_biaxial_strain": {"(0 0 1), (0 1 0), (1 0 0)": {"HSE06": 9, "DD-r²SCAN": 11, "r²SCAN": 19}}, "meV_per_%_of_strain_under_uniaxial_stress": {"[1 1 0], [1 0 -1], [0 1 -1]": {"HSE06": -8, "DD-r²SCAN": -7, "r²SCAN": -5}, "[1 -1 0], [0 1 1], [1 0 1]": {"HSE06": 17, "DD-r²SCAN": 18, "r²SCAN": 24}}}}, {"charge": -2, "net_spin_μB": 1, "structure_in_HSE06": {"point_group_within_0.04_Å": "3m", "in_words": "One Ni has 4 As at 2.39 to 2.42 Å, and lies on a site of Al, which in the perfect crystal has 4 neighbours at a mean 2.46 Å. The largest moments, in μB, are 0.94 on Ni.", "nearest_atoms_Å": ["Ni 0.00 0.00 0.00", "As -1.34 -1.45 -1.34", "As 1.45 1.34 -1.34", "As -1.34 1.34 1.45", "As 1.40 -1.40 1.40"]}, "Bader_charges_and_volumes_in_HSE06": "Ni +0.25 e and 16.1 Å³", "elastic_dipole_eV": {"HSE06": [-0.7, -0.7, -0.7, 0.7, -0.7, 0.7], "DD-r²SCAN": [-1.0, -1.0, -1.0, 0.8, -0.8, 0.8], "r²SCAN": [-1.6, -1.6, -1.6, 1.1, -1.1, 1.1]}, "relaxation_volume_Å3": {"HSE06": -1.5, "DD-r²SCAN": -2.0, "r²SCAN": -3.4}, "relaxation_volume_with_the_Fermi_level_at_the_conduction_band_Å3": {"HSE06": 5.4, "DD-r²SCAN": 3.9, "r²SCAN": 2.9}, "slopes_of_the_formation_energy": {"meV_per_%_of_biaxial_strain": {"(0 0 1), (0 1 0), (1 0 0)": {"HSE06": 7, "DD-r²SCAN": 10, "r²SCAN": 17}}, "meV_per_%_of_strain_under_uniaxial_stress": {"[1 1 0], [1 0 -1], [0 1 1]": {"HSE06": -4, "DD-r²SCAN": -3, "r²SCAN": -3}, "[1 -1 0], [0 1 -1], [1 0 1]": {"HSE06": 11, "DD-r²SCAN": 13, "r²SCAN": 20}}}}], "levels": [{"transition": "(0/-1)", "above_the_valence_band_eV": {"HSE06": 0.46, "DD-r²SCAN": 0.65, "r²SCAN": 0.67}, "growth_of_its_distance_from_the_valence_band_meV_per_GPa": {"HSE06": 20, "DD-r²SCAN": 18, "r²SCAN": 11}, "growth_of_its_distance_from_the_conduction_band_meV_per_GPa": {"HSE06": -41, "DD-r²SCAN": -37, "r²SCAN": -31}}, {"transition": "(-1/-2)", "above_the_valence_band_eV": {"HSE06": 1.94, "DD-r²SCAN": 2.18, "r²SCAN": 1.77}, "growth_of_its_distance_from_the_valence_band_meV_per_GPa": {"HSE06": 2, "DD-r²SCAN": 1, "r²SCAN": 3}, "growth_of_its_distance_from_the_conduction_band_meV_per_GPa": {"HSE06": -24, "DD-r²SCAN": -19, "r²SCAN": -23}}], "agreement_of_the_methods": "Each of the defect's volumes and slopes has 3 methods. Of the 14 that aren't close to zero, they differ on the sign of 1 (the volume of the charge -1 at the conduction band), and their range is a median 42% of the largest size. They agree on the order of the charges' volumes.", "series_in_HSE06": {"hydrostatic_pressure": {"volume_change_%": [-1.5, 0.0, 1.5], "pressure_GPa": [1.17, 0.0, -1.1], "band_gap_eV": [2.066, 2.091, 2.114], "charge_0": {"change_in_formation_energy_meV": [-36, 0, 34], "mean_distance_from_Ni_to_its_4_nearest_As_Å": [2.377, 2.389, 2.401]}, "charge_-1": {"change_in_formation_energy_meV": [-15, 0, 11], "mean_distance_from_Ni_to_its_4_nearest_As_Å": [2.411, 2.426, 2.441]}, "charge_-2": {"change_in_formation_energy_meV": [-13, 0, 8], "mean_distance_from_Ni_to_its_4_nearest_As_Å": [2.383, 2.397, 2.412]}, "(0/-1)_above_the_valence_band_eV": [0.486, 0.464, 0.441], "(-1/-2)_above_the_valence_band_eV": [1.938, 1.936, 1.932]}, "biaxial_strain_on_(0 0 1)_unless_another_is_named": {"strain_%": [-2.0, -1.0, 0.0, 1.0, 2.0], "stress_GPa": [-2.53, -1.23, 0.0, 1.15, 2.24], "volume_change_per_unit_strain": 1.05, "band_gap_eV": [1.918, 2.006, 2.091, 1.98, 1.877], "rise_of_the_valence_top_beyond_its_mean_slope_meV": [76, 36, 0, 65, 129], "what_spin–orbit_coupling_would_add_to_that_rise_meV": [1, 0, 0, -27, -43], "charge_0": {"change_in_formation_energy_meV": [-67, -29, 0, 22, 38], "mean_distance_from_Ni_to_its_4_nearest_As_Å": [2.372, 2.379, 2.389, 2.399, 2.409]}, "charge_-1": {"change_in_formation_energy_meV": [-123, -53, 0, -73, -150], "mean_distance_from_Ni_to_its_4_nearest_As_Å": [2.403, 2.414, 2.426, 2.435, 2.445]}, "charge_-2": {"change_in_formation_energy_meV": [-183, -82, 0, -129, -278], "mean_distance_from_Ni_to_its_4_nearest_As_Å": [2.377, 2.387, 2.397, 2.407, 2.416]}, "(0/-1)_above_the_valence_band_eV": [0.409, 0.44, 0.464, 0.37, 0.277], "(-1/-2)_above_the_valence_band_eV": [1.876, 1.906, 1.936, 1.88, 1.808]}, "uniaxial_stress_along_[1 1 0]_unless_another_is_named": {"strain_%": [-1.0, 0.0, 1.0], "stress_GPa": [-1.19, 0.0, 1.14], "volume_change_per_unit_strain": 0.51, "band_gap_eV": [2.005, 2.091, 2.03], "rise_of_the_valence_top_beyond_its_mean_slope_meV": [62, 0, 31], "what_spin–orbit_coupling_would_add_to_that_rise_meV": [-25, 0, -3], "charge_0": {"change_in_formation_energy_meV": [-15, 0, 9], "mean_distance_from_Ni_to_its_4_nearest_As_Å": [2.385, 2.389, 2.394]}, "charge_-1": {"direction": ["[1 -1 0]", null, "[1 1 0]"], "change_in_formation_energy_meV": [-80, 0, -54], "mean_distance_from_Ni_to_its_4_nearest_As_Å": [2.42, 2.426, 2.429]}, "charge_-2": {"direction": ["[1 -1 0]", null, "[1 1 0]"], "change_in_formation_energy_meV": [-138, 0, -68], "mean_distance_from_Ni_to_its_4_nearest_As_Å": [2.391, 2.397, 2.402]}, "(0/-1)_above_the_valence_band_eV": [0.4, 0.464, 0.401], "(-1/-2)_above_the_valence_band_eV": [1.878, 1.936, 1.922]}}, "run_times": ["HSE06 relaxation and search for lower states of the perfect supercell, in the DFT code (256 atoms): 62 s on one H200.", "HSE06 relaxation and search for lower states, in the DFT code, 3 runs (256 atoms): 106 to 168 s each on one H100.", "HSE06 relaxations and searches for lower states under strain of the perfect supercell, in the DFT code, 3 runs (256 atoms): 112 to 215 s each on one H200.", "HSE06 relaxations and searches for lower states under strain of the perfect supercell, in the DFT code (256 atoms): 128 s on one H100.", "HSE06 relaxations and searches for lower states under strain, in the DFT code, 3 runs (256 atoms): 674 to 1,308 s each on one H100.", "DD-r²SCAN relaxation and search for lower states of the perfect supercell, in the DFT code (256 atoms): 118 s on one H200.", "DD-r²SCAN relaxation and search for lower states, in the DFT code, 3 runs (256 atoms): 160 to 268 s each on one H100.", "r²SCAN relaxation and search for lower states of the perfect supercell, in the DFT code (256 atoms): 209 s on 32 vCPUs (AMD EPYC).", "r²SCAN relaxation and search for lower states, in the DFT code, 3 runs (256 atoms): 687 to 992 s each on 32 vCPUs (AMD EPYC 9755)."]}